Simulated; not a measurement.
{"property": "cleavage with guests", "host": "AlN", "host_structure": "wurtzite", "plane": "(1 0 -1 0)", "guest": "As on N sites", "coverage": "1.62 per nm², which is 1 in 4 of the plane's own cells", "series": ["The cleavage of wurtzite AlN on (1 0 -1 0), with guests on N sites, 1 in 4 cells", "The cleavage of wurtzite AlN on (1 0 -1 0), with As on N sites"], "definition": "The guests lie in an ordered sheet at the cut. The work of separation is the energy to part the crystal at a cut, per unit area, and so is the sum of the two new faces' energies. The rigid one moves the two sides apart with no atom relaxed, and the traction is its slope with the opening. The relaxed work's change for each guest is the guest's energy on the new face less that in the crystal, which is the segregation energy in Rice and Wang's theory of embrittlement. A negative one weakens the crystal. The number of guests is fixed, as in a fast fracture, and every cell is neutral. The relaxed work takes them from their lowest form in the crystal to their lowest on a face, and the rigid one parts the crystal as it has relaxed around them. The rigid values are those of one cut. The cut one layer further along, or one that leaves the guests on the other half, can be weaker. Other defects of the same atoms in the crystal, such as an interstitial guest beside a vacancy, weren't searched, and may be lower. The z axis is the plane's normal, so a slab's upper face is (1 0 -1 0).", "method": "r²SCAN in VASP 6.6.1 (a patched build), on 64 sites that are 10.8 Å thick, in a cell of 7.96 × 7.96 Å at 77°, with about 12.5 Å of vacuum once they're apart. The learned potential PET-MAD ranked the plane's cuts, of which r²SCAN's lowest was taken, and searched the clean faces for a reconstruction in this cell. It then relaxed the guest from the faces' outermost N sites, and from each sort of N site in the crystal, in 58 relaxations. r²SCAN relaxed the lowest forms, and every value and structure here is DFT's. In the crystal the plane's lattice and the cell's lean were held, and its height relaxed on the coarser mesh, so the traction at no opening isn't quite zero. The guest was given no moment of its own in its relaxations. Proposed forms in which a layer peels off were left out, since in a metastable crystal they begin another phase. So were clean faces on which the search's heat or hard shakes had put an atom on another element's site, or sunk one metal below another, which takes diffusion. The slab's middle, with 16 of its atoms, was held as in the crystal. The rest was relaxed on 8 k-points, and the energy is on 25 k-points, with Gaussian smearing of 0.1 eV and, where its faces differ, a dipole correction. A relaxation had that only if the slab has a gap and its two vacuum levels differ by over 1 eV. The closed cell has the same points in the plane, and its cut was opened by lengthening its third vector, with fewer points along that as it opens. All values are from plane waves to 600 eV and the PAW datasets Al, N_GW_new and As_d. Stresses were corrected for the basis's Pulay stress. Moments, parallel on each face, were tried on the atoms that lose bonds, in the rigid cut and in any low slab with a gap under 0.6 eV. A magnetic state is given if it's over 4 meV lower, so where moments are just setting in, a traction can be too high by a few per cent of the peak. PBEsol and r²SCAN+rVV10 repeated the key energies, and the traction at r²SCAN's peak, as single points on its structures, strained to their own lattices, but for r²SCAN+rVV10, which is on r²SCAN's. HSE06 repeated the relaxed work on the unstrained structures and 4 k-points, with r²SCAN's change to the finer mesh added. The other functionals had the starting moments of r²SCAN's magnetic states, and tried no others. Bader's charges are from critic2. Neighbours are listed out to 2.30 Å, or to 1.22 times the nearest one's distance if that is more, and gaps are those on the k-mesh. There is no spin–orbit coupling, zero-point motion or temperature.", "known_errors": "Values of this sort haven't been checked against measurements. In a few tests, a finer k-mesh, a thicker slab or single points in a second code, our DFT code, moved a guest's change in the relaxed work by about 0.01 eV, or under 1% of its cell's work. A harder search of 9 random cases moved none by over 0.01 eV. Those forms are included, but a face, or a guest on a site, may have a lower one too. The changes in the rigid work and the traction depend far more on the guest's form, and on how it lies to the cut: with N in AlN, two equally low forms give the first as 0.0 and −1.0 eV. ", "doubts": ["Some of these results are doubtful; see the notes after them."], "change_in_the_relaxed_work_eV_per_guest": {"r2SCAN": -3.9, "PBEsol": -3.71, "r2SCAN+rVV10": -3.89, "HSE06": -3.86}, "agreement_on_that_change": "The methods agree on the sign. They span 0.19 eV, or 5% of their mean size.", "change_in_the_relaxed_work_percent": {"r2SCAN": -20.9, "PBEsol": -20.4, "r2SCAN+rVV10": -19.3, "HSE06": -21.4}, "change_in_the_rigid_work_eV_per_guest": {"r2SCAN": -2.26, "PBEsol": -2.1, "r2SCAN+rVV10": -2.25}, "change_in_the_peak_traction_percent": {"r2SCAN": -7.1, "PBEsol": -7.0, "r2SCAN+rVV10": -6.9}, "agreement_on_the_traction's_change": "The methods agree on the sign. They span 0.2 percentage points, or 3% of their mean size.", "relaxed_work_of_separation_J_per_m2": {"with_guests": {"r2SCAN": 3.83, "PBEsol": 3.73, "r2SCAN+rVV10": 4.23, "HSE06": 3.67}, "clean": {"r2SCAN": 4.84, "PBEsol": 4.69, "r2SCAN+rVV10": 5.24, "HSE06": 4.67}}, "peak_traction_GPa": {"with_guests": {"r2SCAN": 41.4, "PBEsol": 39.2, "r2SCAN+rVV10": 42.2}, "clean": {"r2SCAN": 44.5, "PBEsol": 42.1, "r2SCAN+rVV10": 45.3}}, "cut": {"bonds_broken_in_the_cell": "8 Al–N of 1.89 Å", "outermost_atoms": "4 Al + 4 N on both faces", "gap_between_its_atomic_planes_ang": 1.79}, "perfect_crystal_r2SCAN": {"space_group": "P6_3mc (186)", "conventional_cell_to_which_the_indices_refer": {"a_ang": 3.105, "c_ang": 4.975, "gamma": 120.0}, "gap_eV": 4.93, "atoms": [{"element": "Al", "neighbours_ang": "3 N at 1.887, 1 N at 1.899", "bader_charge_e": 2.41}, {"element": "N", "neighbours_ang": "3 Al at 1.887, 1 Al at 1.899", "bader_charge_e": -2.41}]}, "guest_in_the_crystal_r2SCAN": {"distance_from_the_cut's_middle_ang": 0.9, "neighbours_ang": "3 Al at 2.232, 1 Al at 2.266", "bader_charge_e": -2.22, "expansion_along_the_normal_ang": 0.15, "gap_eV": 3.91, "starts_on_the_coarser_mesh": [{"start": "one of the search's", "ended": "as the one given"}, {"start": "a shake of the best", "energy_eV": 0.0}], "structure": {"cell_ang": [[6.21, -4.975, 0.0], [6.21, 4.975, 0.0], [0.0, 0.0, 10.907]], "atoms_ang": ["Al 0.000 -0.114 1.223", "N 0.000 -1.982 0.980", "Al 1.588 -2.506 1.847", "N 1.581 -4.382 1.839", "Al 1.576 0.007 3.694", "N 1.559 -1.894 3.644", "Al 3.110 -2.485 4.545", "N 3.076 -4.379 4.546", "Al 3.143 0.001 6.313", "N 3.113 -1.893 6.339", "Al 4.652 -2.473 7.279", "N 4.597 -4.383 7.210", "Al 4.677 0.105 9.058", "N 4.623 -1.778 9.047", "Al 6.210 -2.087 10.006", "Al 3.091 0.003 0.909", "N 3.113 -1.902 0.900", "Al 4.672 -2.471 1.826", "N 4.626 -4.384 1.917", "Al 4.662 -0.002 3.627", "N 4.660 -1.899 3.638", "Al 6.210 -2.488 4.553", "N 6.210 -4.389 4.571", "Al 6.210 -0.008 6.333", "N 6.210 -1.910 6.360", "Al 7.768 -2.473 7.279", "N 7.822 -4.383 7.210", "Al 7.742 0.105 9.058", "N 7.796 -1.778 9.047", "Al 9.270 -2.495 10.000", "N 9.370 -4.378 10.008", "Al 6.210 0.101 0.949", "N 6.210 -1.781 0.961", "Al 7.747 -2.471 1.826", "N 7.793 -4.384 1.917", "Al 7.757 -0.002 3.627", "N 7.759 -1.899 3.638", "Al 9.309 -2.485 4.545", "N 9.343 -4.379 4.546", "Al 9.276 0.001 6.313", "N 9.307 -1.893 6.339", "Al 10.862 -2.497 7.227", "N 10.883 -4.379 7.234", "Al 10.616 -0.116 8.935", "N 10.814 -1.980 9.040", "Al 12.419 -2.401 10.003", "N 12.419 -4.354 10.014", "Al 9.329 0.003 0.909", "N 9.306 -1.902 0.900", "Al 10.832 -2.506 1.847", "N 10.838 -4.382 1.839", "Al 10.843 0.007 3.694", "N 10.861 -1.894 3.644", "Al 12.419 -2.481 4.544", "N 12.419 -4.386 4.536", "Al 12.419 0.013 6.378", "N 12.419 -1.888 6.350", "Al 13.977 -2.497 7.227", "N 13.956 -4.379 7.234", "Al 14.223 -0.116 8.935", "N 14.025 -1.980 9.040", "Al 15.569 -2.495 10.000", "N 15.469 -4.378 10.008", "As 6.210 -4.353 10.021"]}}, "guest_on_a_face_r2SCAN": {"face": "upper", "height_over_the_host's_outermost_atom_ang": 1.03, "neighbours_ang": "1 Al at 2.317, 2 Al at 2.449", "bader_charge_e": -2.03, "slab_gap_eV": 2.13, "ionisation_energy_of_the_highest_filled_level_which_may_be_a_surface_state_eV": {"upper_face": 5.22, "lower_face": 4.76}, "starts_on_the_coarser_mesh": [{"start": "one of the search's", "ended": "as the one given"}, {"start": "a shake of the best", "energy_eV": 0.0}], "structure": {"cell_ang": [[6.21, -4.975, 0.0], [6.21, 4.975, 0.0], [0.0, 0.0, 21.5]], "atoms_ang": ["Al 0.000 0.865 6.567", "N 0.000 -2.383 6.314", "Al 1.552 -1.792 7.029", "N 1.553 -4.874 7.106", "Al 1.553 -0.029 9.017", "N 1.552 -1.899 8.987", "Al 3.104 -2.476 9.835", "N 3.104 -4.375 9.835", "Al 3.104 0.011 11.628", "N 3.104 -1.887 11.628", "Al 4.665 -2.481 12.493", "N 4.669 -4.375 12.537", "Al 4.688 0.060 14.357", "N 4.671 -1.851 14.313", "Al 6.209 -2.465 15.116", "Al 3.105 0.865 6.568", "N 3.105 -2.382 6.314", "Al 4.657 -1.791 7.030", "N 4.657 -4.874 7.105", "Al 4.658 -0.030 9.020", "N 4.657 -1.900 8.987", "Al 6.209 -2.476 9.835", "N 6.209 -4.375 9.835", "Al 6.209 0.011 11.628", "N 6.209 -1.887 11.628", "Al 7.754 -2.481 12.493", "N 7.750 -4.375 12.537", "Al 7.731 0.060 14.357", "N 7.748 -1.851 14.313", "Al 9.307 -2.593 14.951", "N 9.377 -4.336 15.127", "Al 6.209 0.865 6.570", "N 6.209 -2.382 6.314", "Al 7.762 -1.791 7.030", "N 7.761 -4.874 7.105", "Al 7.760 -0.030 9.020", "N 7.762 -1.900 8.987", "Al 9.314 -2.476 9.835", "N 9.314 -4.375 9.835", "Al 9.314 0.011 11.628", "N 9.314 -1.887 11.628", "Al 10.867 -2.496 12.476", "N 10.870 -4.381 12.485", "Al 10.778 0.017 14.399", "N 10.851 -1.863 14.289", "Al 12.419 -2.537 14.998", "N 12.419 -4.309 15.135", "Al 9.314 0.865 6.568", "N 9.314 -2.382 6.314", "Al 10.867 -1.792 7.029", "N 10.866 -4.874 7.106", "Al 10.866 -0.029 9.017", "N 10.866 -1.899 8.987", "Al 12.419 -2.476 9.835", "N 12.419 -4.375 9.835", "Al 12.419 0.011 11.628", "N 12.419 -1.887 11.628", "Al 13.971 -2.496 12.476", "N 13.968 -4.381 12.485", "Al 14.060 0.017 14.399", "N 13.987 -1.863 14.289", "Al 15.531 -2.593 14.951", "N 15.461 -4.336 15.127", "As 6.209 -4.531 16.165"]}}, "clean_slab_r2SCAN": {"slab_gap_eV": 3.51, "ionisation_energy_of_the_highest_filled_level_which_may_be_a_surface_state_eV": 5.92, "largest_move_from_the_crystal's_sites_ang": 0.91}, "rigid_opening_with_guests_r2SCAN": {"columns": ["opening_ang", "energy_J_per_m2", "traction_GPa", "gap_eV"], "rows": ["0 | 0.0 | 0.0 | 3.91", "0.25 | 0.539 | 35.5 | 3.49", "0.45 | 1.327 | 41.4 | 3.11", "0.65 | 2.139 | 39.1 | 2.71", "0.9 | 3.032 | 32.0 | 2.24", "1.4 | 4.246 | 17.3 | 1.51", "2.2 | 5.055 | 5.28 | 0.97", "apart | 5.419 | – | 0.9"]}, "rigid_opening_clean_r2SCAN": {"columns": ["opening_ang", "energy_J_per_m2", "traction_GPa", "gap_eV"], "rows": ["0 | 0.0 | 0.0 | 4.93", "0.25 | 0.578 | 38.1 | 4.64", "0.45 | 1.426 | 44.5 | 4.35", "0.65 | 2.302 | 42.3 | 4.01", "0.9 | 3.273 | 35.0 | 3.47", "1.4 | 4.626 | 19.7 | 2.49", "2.2 | 5.569 | 6.28 | 1.83", "apart | 6.005 | – | 1.73"]}, "notes_on_the_results": {"doubts": ["The clean slab's relaxation reaches its held middle, whose bonds changed by up to 1.4% and whose forces reach 0.5 eV/Å. So a thicker slab may give a lower work."]}, "run_times": ["r²SCAN relaxation of the crystal, in VASP (4 atoms): 196 s on 16 vCPUs (AMD EPYC).", "a search of cuts and their faces on the learned potential PET-MAD (16 atoms): 125 s on 16 vCPUs (AMD EPYC).", "r²SCAN relaxation of a slab, in VASP, 2 runs (16 atoms): 266 to 466 s each on 16 vCPUs (AMD EPYC).", "r²SCAN relaxation of a slab, from a shake, in VASP (16 atoms): 495 s on 16 vCPUs (AMD EPYC).", "a search of faces in a wider cell on the learned potential PET-MAD (64 atoms): 728 s on 16 vCPUs (AMD EPYC).", "r²SCAN relaxation of a slab, in VASP, 2 runs (64 atoms): 514 to 1,097 s each on 32 vCPUs (AMD EPYC).", "r²SCAN relaxation of a slab, from a shake, in VASP, 2 runs (64 atoms): 2,286 to 3,745 s each on 32 vCPUs (AMD EPYC).", "a search of a guest's sites on the learned potential PET-MAD (64 atoms): 402 s on 16 vCPUs (AMD EPYC).", "r²SCAN single point of the closed cell, in VASP, 5 runs (64 atoms): 88 to 598 s each on 32 vCPUs (AMD EPYC, Intel Xeon).", "r²SCAN single point of a slab, in VASP, 6 runs (64 atoms): 296 to 2,108 s each on 32 vCPUs (AMD EPYC, Intel Xeon).", "r²SCAN single point of a partly opened cut, in VASP, 12 runs (64 atoms): 334 to 911 s each on 32 vCPUs (AMD EPYC, Intel Xeon).", "PBEsol relaxation of the crystal, in VASP (4 atoms): 38 s on 16 vCPUs (AMD EPYC).", "PBEsol single point of the closed cell, in VASP, 2 runs (64 atoms): 258 to 385 s each on 32 vCPUs (AMD EPYC).", "PBEsol single point of a slab, in VASP, 4 runs (64 atoms): 474 to 585 s each on 32 vCPUs (AMD EPYC).", "PBEsol single point of a partly opened cut, in VASP, 2 runs (64 atoms): 343 to 447 s each on 32 vCPUs (AMD EPYC, Intel Xeon).", "r²SCAN+rVV10 single point of the closed cell, in VASP, 2 runs (64 atoms): 435 to 637 s each on 32 vCPUs (AMD EPYC).", "r²SCAN+rVV10 single point of a slab, in VASP, 4 runs (64 atoms): 796 to 1,578 s each on 32 vCPUs (AMD EPYC, Intel Xeon).", "r²SCAN+rVV10 single point of a partly opened cut, in VASP, 2 runs (64 atoms): 528 to 793 s each on 32 vCPUs (AMD EPYC).", "HSE06 single point of the closed cell, in VASP, 2 runs (64 atoms): 988 to 1,248 s each on 32 vCPUs (AMD EPYC).", "HSE06 single point of a slab, in VASP, 2 runs (64 atoms): 2,573 to 2,637 s each on 32 vCPUs (AMD EPYC).", "r²SCAN relaxation of the crystal with its guest, in VASP (64 atoms): 1,083 s on 32 vCPUs (Intel Xeon).", "r²SCAN relaxation of the crystal with its guest, from a shake, in VASP (64 atoms): 1,354 s on 32 vCPUs (Intel Xeon)."]}